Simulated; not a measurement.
{"title": "Native point defects in Ta2Si", "crystal": {"formula": "Ta2Si", "structure": "CuAl2 type", "space group": "I4/mcm (140)", "r²SCAN conventional cell's edges in Å, and its angles": [6.166, 6.166, 5.051, 90.0, 90.0, 90.0]}, "method": "Plane-wave PAW DFT in our DFT code, in a periodic cell of 96 sites, at the perfect crystal's lattice at 0 K, with no spin–orbit coupling or zero-point energy. The learned potential PET-MAD proposed the starting structures, and gives none of the values. Structures and vibrations are r²SCAN's, without spin, with 0.25 eV of Gaussian smearing and k-points about 0.25 Å⁻¹ apart. Energies are single points on an interpolated mesh that is three times as fine, extrapolated from 0.15 eV of smearing to none, each with a search for lower electronic and magnetic states at 0.36 Å⁻¹. PBEsol and RPBE take those structures, scaled to their own volumes of the crystal. The smooth cutoff's middle is 360 eV in r²SCAN and 360 eV in the others. Each energy is corrected to zero pressure, by r²SCAN's stress and bulk modulus. The vibrations of 1 higher form were run separately, in 3 minutes on an H100, and aren't among its listed runs.", "lab_check": "This method missed its lab check. The main method differed from the measured values of 12 energies of vacancies' formation and migration by 12% on average; 5 elements' activation energies of self-diffusion by 3% on average; 5 elements' diffusion coefficients at high temperatures by a factor of 6.9 on average (all too low); 7 tracers' activation energies in compounds by 27% on average (5 too high); and 4 tracers' diffusion coefficients in compounds by a factor of 110 on average (all too low). Those are in Al, Co, Cu, Mo, MoSi2, Ni2Si, Ni3Al, NiAl, TiAl and W, and we found no firm value for Ru, Rh or Ir. Only the compounds' tracers were outside our limits. Compounds were taken as exactly stoichiometric, though a slight excess of one element can move their energies by more than these misses.", "our_tests": "In r²SCAN, in five or six crystals of high symmetry, cells of over twice the size moved 24 single defects' formation energies by 2% on average (0.13 eV at most), and 10 vacancies' barriers by 2% (0.08 eV). One of those cells' 9 searches for an interstitial missed its lowest form, by 0.2 eV. Denser k-points moved such energies by under 1% on average, and prefactors by up to threefold. A second search, on another potential, repeated 20 of 20 defects' barriers, and VASP's single points differed on 13 by under 1% on average (0.04 eV at most). A search can still miss a lower form or route. ", "about": "Defects are dilute and in equilibrium, which a real film may be far from at 400 °C or less. All methods take their entropies from r²SCAN's classical harmonic vibrations, with any under 1.0 THz raised to that, and with an even thermal expansion to first order. Electrons' and spins' entropies are left out. A compound's formation energies are effective ones: the slope of the Arrhenius plot of a defect's number at 300 °C, at a fixed composition, which is about zero for the defect that holds an excess. An excess of either element is held in solution, though a real crystal may shed it as another phase. Lengths are in Å, volumes in Å³, charges in e and moments in μB. Bader charges are rough, and are left out where the program found their basins unstable.", "search": "Each unlike site's vacancy or antisite was shaken, and an extra atom was tried in the holes and as dumbbells. DFT relaxed the lowest few of each. A compound's vacancy may fall lower by taking in an atom of the other element, which isn't sought here.", "supercell": [[0.0, 12.332, 0.0], [-12.332, 0.0, 0.0], [-6.166, 6.166, 10.1026]], "perfect crystal, in r²SCAN": {"Si": {"mean Bader charge": -1.37, "mean Bader volume": 16.1}, "Ta": {"mean Bader charge": 0.68, "mean Bader volume": 16.0}}, "sets of far-apart defects that keep the composition, eV": {"the vacancies of one formula unit": {"r²SCAN": 8.2, "PBEsol": 8.12, "RPBE": 7.38}, "one antisite of each kind": {"r²SCAN": 6.35, "PBEsol": 5.8, "RPBE": 5.73}, "Ta's vacancy and interstitial": {"r²SCAN": 10.92, "PBEsol": 10.57, "RPBE": 10.24}, "Si's vacancy and interstitial": {"r²SCAN": 8.05, "PBEsol": 7.65, "RPBE": 7.39}}, "defects": [{"defect": "Si vacancy", "stoichiometric": {"effective formation energy, eV": {"r²SCAN": 2.72, "PBEsol": 2.51, "RPBE": 2.42}, "log10 of its share of the sites at 400 °C": {"r²SCAN": -18.9, "PBEsol": -17.3, "RPBE": -16.6}}, "0.2 at.% more Si": {"effective formation energy, eV": {"r²SCAN": 4.53, "PBEsol": 4.18, "RPBE": 4.03}, "log10 of its share of the sites at 400 °C": {"r²SCAN": -29.7, "PBEsol": -27.1, "RPBE": -26.0}}, "0.2 at.% more Ta": {"effective formation energy, eV": {"r²SCAN": 0.29, "PBEsol": 0.31, "RPBE": 0.19}, "log10 of its share of the sites at 400 °C": {"r²SCAN": -4.0, "PBEsol": -4.1, "RPBE": -3.4}}, "r²SCAN relaxation volume": -6.2, "in r²SCAN": {"parts": [{"part": "Si vacancy", "neighbours": {"Si": "2 at 2.49", "Ta": "8 at 2.56"}, "neighbours in the perfect cell": {"Si": "2 at 2.53", "Ta": "8 at 2.63"}, "neighbours' mean Bader charges": {"Si": -1.51, "Ta": 0.54}}]}, "structure": {"elements, in order": "Si31Ta64", "positions": [[-6.1657, 12.3314, 1.2993], [-12.3323, 12.3322, 3.7884], [-12.3321, 12.3322, 1.2623], [-9.2224, 15.4041, 6.3006], [-9.2345, 3.0687, 3.7884], [-6.1661, 6.1664, 3.7885], [-6.166, 6.1664, 1.2623], [-15.4259, 15.3893, 6.3008], [-3.0975, 3.069, 3.7884], [-12.3317, 6.1655, 3.7885], [-12.3319, 6.1656, 1.267], [-12.3319, 6.1658, 8.8439], [-12.3318, 6.1656, 6.31], [-9.2384, 9.2754, 6.3007], [-9.2351, 9.2633, 3.7885], [-6.1661, 6.1662, 8.8398], [-6.1662, 6.1662, 6.3146], [-15.4404, 9.2593, 6.3009], [-3.0964, 9.2625, 3.7885], [-9.2381, 3.0569, 1.2761], [-15.4131, 9.2507, 8.8398], [-12.3322, 12.3323, 8.8397], [-12.3323, 12.3321, 6.3145], [-3.1097, 3.0722, 1.2762], [-9.2474, 9.2473, 8.8397], [-6.1659, 12.3318, 8.8357], [-6.1657, 12.3315, 6.2775], [-9.2233, 9.2597, 1.2762], [-15.417, 15.4169, 8.8397], [-3.0932, 9.2745, 1.276], [-9.2506, 15.4131, 8.8397], [-4.0912, 1.0039, -0.0009], [-4.1365, 11.3622, 2.5667], [-5.1985, 2.0279, 2.5677], [-5.1653, 4.0874, -0.0044], [-10.2533, 1.0007, -0.0042], [-10.2514, 11.3373, 2.5241], [-11.3299, 2.0777, 2.5277], [-11.3204, 4.0906, 0.0], [-7.1606, 4.0858, 2.524], [-7.1339, 14.3599, 5.0096], [-8.2437, 5.164, 5.0492], [-8.2436, 7.168, 2.5276], [-4.0865, 7.1752, 0.0056], [-4.0886, 5.1641, 2.5276], [-5.1705, 8.2472, 2.5241], [-5.1619, 10.2569, -0.001], [-13.3493, 4.0851, 2.5245], [-13.3342, 14.4096, 5.0493], [-14.4123, 5.1495, 5.0524], [-2.0803, 7.1824, 2.5246], [-10.2568, 7.1777, 0.0], [-10.2513, 5.149, 2.5244], [-11.3155, 8.2463, 2.5245], [-11.3227, 10.2526, 0.0058], [-10.2512, 7.1832, 5.0524], [-10.2567, 5.1543, 7.5769], [-11.3205, 8.2409, 7.5769], [-11.3301, 10.2548, 5.0493], [-7.135, 10.3035, 2.5671], [-7.1614, 8.2467, 5.0528], [-8.1943, 11.3639, 5.0094], [-8.1939, 13.3006, 2.5669], [-4.0888, 7.1678, 5.0493], [-16.4186, 5.1567, 7.5712], [-5.1649, 8.2449, 7.5811], [-5.1964, 10.3022, 5.0102], [-13.3339, 10.2548, 2.5277], [-13.3483, 8.2461, 5.0524], [-14.4134, 11.3368, 5.0528], [-2.0806, 13.3271, 2.5242], [-13.3412, 10.2527, 7.5712], [-7.1697, 2.0747, -0.001], [-8.2456, 5.1565, 0.0057], [-14.411, 13.333, 7.581], [-10.2518, 13.3267, 5.0528], [-10.2532, 11.3314, 7.5811], [-11.3223, 14.4117, 7.5711], [-11.3149, 4.0851, 5.0525], [-7.17, 10.257, 7.5778], [-1.0097, 2.0797, 0.0057], [-2.075, 5.1543, 0.0], [-8.2407, 13.3359, 7.578], [-4.138, 13.3014, 5.01], [-16.4231, 11.3279, 7.5779], [-5.1623, 14.4067, 7.5778], [-5.1714, 4.0857, 5.0528], [-13.3437, 16.4226, 7.577], [-7.1671, 8.245, -0.0041], [-8.2407, 11.3281, -0.0009], [-14.407, 7.1774, 7.5769], [-7.1667, 16.4194, 7.5813], [-1.0114, 8.241, 0.0001], [-2.079, 11.331, -0.0041], [-8.2457, 7.1755, 7.5712]]}}, {"defect": "Ta vacancy", "stoichiometric": {"effective formation energy, eV": {"r²SCAN": 2.74, "PBEsol": 2.8, "RPBE": 2.48}, "log10 of its share of the sites at 400 °C": {"r²SCAN": -20.0, "PBEsol": -20.5, "RPBE": -18.1}}, "0.2 at.% more Si": {"effective formation energy, eV": {"r²SCAN": 1.83, "PBEsol": 1.97, "RPBE": 1.68}, "log10 of its share of the sites at 400 °C": {"r²SCAN": -14.6, "PBEsol": -15.6, "RPBE": -13.4}}, "0.2 at.% more Ta": {"effective formation energy, eV": {"r²SCAN": 3.95, "PBEsol": 3.9, "RPBE": 3.59}, "log10 of its share of the sites at 400 °C": {"r²SCAN": -27.4, "PBEsol": -27.1, "RPBE": -24.7}}, "r²SCAN relaxation volume": -4.5, "in r²SCAN": {"parts": [{"part": "Ta vacancy", "neighbours": {"Si": "4 at 2.54", "Ta": "1 at 2.69, 2 at 2.91, 4 at 3.24, 2 at 3.27, 2 at 3.33"}, "neighbours in the perfect cell": {"Si": "4 at 2.63", "Ta": "1 at 2.85, 2 at 2.94, 4 at 3.23, 4 at 3.26"}, "neighbours' mean Bader charges": {"Si": -1.18, "Ta": 0.67}}]}, "structure": {"elements, in order": "Si32Ta63", "positions": [[-6.1689, 12.3312, 3.7785], [-6.0792, 12.3433, 1.2297], [-12.3355, 12.3265, 3.7909], [-12.353, 12.3387, 1.2583], [-9.2441, 15.4187, 6.3118], [-9.2498, 3.0723, 3.7822], [-6.1553, 6.1662, 3.7822], [-6.1619, 6.1586, 1.2634], [-15.4204, 15.4177, 6.3122], [-3.0817, 3.0856, 3.7784], [-12.335, 6.1718, 3.7904], [-12.3438, 6.1699, 1.257], [-12.2453, 6.1774, 8.8727], [-12.3348, 6.1651, 6.324], [-9.2477, 9.2515, 6.3242], [-9.2543, 9.2517, 3.7904], [-6.187, 6.1726, 8.8443], [-6.1695, 6.1605, 6.3117], [-15.4158, 9.2383, 6.3203], [-3.078, 9.2527, 3.7908], [-9.2422, 3.0792, 1.2634], [-15.4082, 9.2452, 8.8392], [-12.3279, 12.3245, 8.8392], [-12.3213, 12.3322, 6.3204], [-3.0938, 2.996, 1.2297], [-9.2599, 9.1621, 8.8729], [-6.1778, 12.336, 8.8455], [-6.169, 12.3378, 6.3122], [-9.2523, 9.2605, 1.2571], [-15.4183, 15.4265, 8.8455], [-3.0903, 9.2707, 1.2582], [-9.2563, 15.4366, 8.8444], [-4.0819, 11.3279, 2.5353], [-5.1407, 2.0581, 2.4977], [-5.1601, 4.0953, 0.0002], [-10.2572, 0.9952, 0.0], [-10.2645, 11.3289, 2.5236], [-11.332, 2.0796, 2.5233], [-11.3136, 4.098, -0.0001], [-7.1545, 4.071, 2.5388], [-7.1718, 14.4083, 5.0406], [-8.2428, 5.1598, 5.0348], [-8.2432, 7.1739, 2.5277], [-4.078, 7.1746, 0.0], [-4.0651, 5.1531, 2.5073], [-5.1631, 8.2485, 2.5233], [-5.1916, 10.1949, 0.0], [-13.3481, 4.1041, 2.5248], [-13.338, 14.4092, 5.047], [-14.4156, 5.1663, 5.0514], [-2.0801, 7.1818, 2.5234], [-10.2599, 7.1768, 0.0], [-10.2574, 5.1602, 2.5278], [-11.3293, 8.2467, 2.5242], [-11.3347, 10.264, 0.0], [-10.2656, 7.1825, 5.0573], [-10.2479, 5.1619, 7.5674], [-11.3067, 8.224, 7.6046], [-11.3249, 10.2543, 5.0621], [-7.1866, 10.2655, 2.5249], [-7.172, 8.2431, 5.0555], [-8.2496, 11.3323, 5.0513], [-8.2362, 13.3143, 2.5073], [-4.0906, 7.1736, 5.0513], [-16.4305, 5.1628, 7.5789], [-5.166, 8.2457, 7.5793], [-5.1607, 10.255, 5.047], [-13.3495, 10.2661, 2.5028], [-13.3378, 8.2423, 5.0621], [-14.4089, 11.3259, 5.0679], [-2.0786, 13.3304, 2.5349], [-13.3206, 10.2369, 7.5638], [-7.179, 2.078, 0.0001], [-8.2425, 5.1596, 0.0], [-14.4092, 13.3399, 7.5748], [-10.2566, 13.3397, 5.0513], [-10.2311, 11.319, 7.5952], [-11.3292, 14.4145, 7.5793], [-11.3266, 4.089, 5.0555], [-7.1822, 10.2701, 7.5778], [-0.9452, 2.1077, 0.0], [-2.1015, 5.127, 0.0], [-8.2461, 13.3477, 7.5791], [-4.0996, 13.3485, 5.0452], [-16.4233, 11.3262, 7.5748], [-5.1633, 14.4127, 7.5783], [-5.1589, 4.0884, 5.0404], [-13.3527, 16.4315, 7.5776], [-7.1803, 8.2299, -0.0001], [-8.2099, 11.3503, 0.0], [-14.4022, 7.1483, 7.5953], [-7.1836, 16.4322, 7.5998], [-1.0154, 8.2527, 0.0], [-2.1921, 11.4421, 0.0], [-8.2446, 7.1644, 7.5677]]}}, {"defect": "Si on Ta's site", "stoichiometric": {"effective formation energy, eV": {"r²SCAN": 2.72, "PBEsol": 2.51, "RPBE": 2.42}, "log10 of its share of the sites at 400 °C": {"r²SCAN": -19.0, "PBEsol": -17.4, "RPBE": -16.8}}, "0.2 at.% more Si": {"effective formation energy, eV": {"r²SCAN": 0.0, "PBEsol": 0.0, "RPBE": 0.0}, "log10 of its share of the sites at 400 °C": {"r²SCAN": -2.7, "PBEsol": -2.7, "RPBE": -2.7}}, "0.2 at.% more Ta": {"effective formation energy, eV": {"r²SCAN": 6.36, "PBEsol": 5.81, "RPBE": 5.75}, "log10 of its share of the sites at 400 °C": {"r²SCAN": -41.3, "PBEsol": -37.2, "RPBE": -36.6}}, "r²SCAN relaxation volume": -3.5, "in r²SCAN": {"parts": [{"part": "Si on Ta's site", "neighbours": {"Ta": "1 at 2.62, 1 at 2.92, 1 at 2.94, 4 at 3.10 to 3.12, 1 at 3.23, 1 at 3.25", "Si": "4 at 2.71"}, "Bader charge": -0.28, "Bader volume": 16.4}]}, "structure": {"elements, in order": "Si33Ta63", "positions": [[-6.1728, 12.3412, 3.7753], [-6.1794, 12.2982, 1.2565], [-12.3455, 12.3351, 3.7844], [-12.3365, 12.3361, 1.2599], [-9.2523, 15.4286, 6.3182], [-9.2529, 3.0849, 3.7892], [-6.1674, 6.1699, 3.7891], [-6.1656, 6.1515, 1.2624], [-15.4255, 15.4119, 6.3026], [-3.0918, 3.0896, 3.7753], [-12.329, 6.1766, 3.8], [-12.33, 6.1709, 1.2649], [-12.3462, 6.1318, 8.8459], [-12.3386, 6.1751, 6.3272], [-9.2577, 9.2554, 6.3273], [-9.2594, 9.2459, 3.8], [-6.1702, 6.1702, 8.8428], [-6.1792, 6.169, 6.3182], [-15.4189, 9.2511, 6.3134], [-3.0862, 9.2628, 3.7844], [-9.2348, 3.083, 1.2623], [-15.4007, 9.249, 8.8405], [-12.3316, 12.3175, 8.8405], [-12.3335, 12.3358, 6.3136], [-3.0495, 3.0945, 1.2557], [-9.2151, 9.2613, 8.8466], [-6.164, 12.337, 8.8377], [-6.1629, 12.3427, 6.3025], [-9.2537, 9.2465, 1.265], [-15.4197, 15.4126, 8.8377], [-3.0871, 9.2538, 1.2599], [-9.2531, 15.4196, 8.8427], [-3.957, 0.8636, -0.0092], [-4.1019, 11.3402, 2.4929], [-5.112, 2.0294, 2.4279], [-5.1426, 4.0844, 0.0006], [-10.2541, 1.0065, 0.0001], [-10.2673, 11.3202, 2.5321], [-11.3238, 2.0831, 2.5208], [-11.3038, 4.1024, 0.0], [-7.1498, 4.0667, 2.5401], [-7.1743, 14.4138, 5.0369], [-8.2485, 5.1659, 5.0489], [-8.244, 7.1717, 2.5355], [-4.089, 7.1716, 0.0001], [-4.0784, 5.171, 2.523], [-5.1661, 8.2405, 2.5206], [-5.1826, 10.2033, 0.0], [-13.3322, 4.1063, 2.539], [-13.3449, 14.4107, 5.0357], [-14.4135, 5.1644, 5.0514], [-2.0713, 7.1845, 2.532], [-10.2524, 7.169, 0.0], [-10.2549, 5.1612, 2.5354], [-11.3256, 8.2428, 2.5303], [-11.3256, 10.2575, 0.0], [-10.2636, 7.1804, 5.0837], [-10.2679, 5.1739, 7.6096], [-11.2779, 8.1953, 7.6746], [-11.3303, 10.2571, 5.0662], [-7.1889, 10.2493, 2.539], [-7.1788, 8.2447, 5.067], [-8.2476, 11.3303, 5.0516], [-8.2541, 13.3279, 2.5232], [-4.097, 7.1806, 5.0513], [-16.4331, 5.1542, 7.5706], [-5.1575, 8.2491, 7.5817], [-5.1616, 10.2621, 5.0355], [-13.3427, 10.2595, 2.5153], [-13.3403, 8.2477, 5.0658], [-14.4147, 11.3321, 5.0538], [-2.091, 13.3509, 2.4925], [-13.3162, 10.233, 7.5629], [-7.1676, 2.0602, 0.0005], [-8.2387, 5.156, 0.0002], [-14.41, 13.3378, 7.5673], [-10.2632, 13.3464, 5.0512], [-10.2446, 11.3368, 7.5797], [-11.332, 14.4063, 7.582], [-11.3277, 4.096, 5.0671], [-7.166, 10.2723, 7.5635], [-0.9534, 2.0998, 0.0001], [-2.0753, 5.1665, 0.0], [-8.2373, 13.3504, 7.5705], [-4.0977, 13.3465, 5.0189], [-16.4209, 11.3272, 7.5673], [-5.1596, 14.409, 7.5724], [-5.1642, 4.0912, 5.0365], [-13.355, 16.415, 7.5634], [-7.185, 8.2204, 0.0001], [-8.2501, 11.3235, 0.0001], [-14.42, 7.1622, 7.5794], [-7.1769, 16.4258, 7.5876], [-1.0084, 8.2429, 0.0], [-2.0976, 11.3474, 0.0], [-8.2565, 7.1849, 7.61]]}}, {"defect": "Ta on Si's site", "stoichiometric": {"effective formation energy, eV": {"r²SCAN": 3.64, "PBEsol": 3.3, "RPBE": 3.32}, "log10 of its share of the sites at 400 °C": {"r²SCAN": -25.0, "PBEsol": -22.4, "RPBE": -22.6}}, "0.2 at.% more Si": {"effective formation energy, eV": {"r²SCAN": 6.35, "PBEsol": 5.8, "RPBE": 5.73}, "log10 of its share of the sites at 400 °C": {"r²SCAN": -41.3, "PBEsol": -37.2, "RPBE": -36.7}}, "0.2 at.% more Ta": {"effective formation energy, eV": {"r²SCAN": 0.0, "PBEsol": 0.0, "RPBE": -0.02}, "log10 of its share of the sites at 400 °C": {"r²SCAN": -2.7, "PBEsol": -2.7, "RPBE": -2.8}}, "r²SCAN relaxation volume": 10.1, "in r²SCAN": {"parts": [{"part": "Ta on Si's site", "neighbours": {"Si": "2 at 2.56", "Ta": "8 at 2.70"}, "Bader charge": -0.57, "Bader volume": 17.4}]}, "structure": {"elements, in order": "Si31Ta65", "positions": [[-6.1655, 12.3317, 1.2271], [-12.3322, 12.3321, 3.7885], [-12.3324, 12.3318, 1.2681], [-9.2647, 15.4145, 6.3278], [-9.25, 3.0836, 3.7883], [-6.1662, 6.1661, 3.7884], [-6.1661, 6.1659, 1.2681], [-15.4154, 15.4318, 6.3282], [-3.0825, 3.0841, 3.7883], [-12.3317, 6.1659, 3.7884], [-12.3319, 6.1658, 1.2661], [-12.3319, 6.166, 8.8321], [-12.3319, 6.1659, 6.3108], [-9.2487, 9.2336, 6.3277], [-9.2504, 9.2483, 3.7887], [-6.1663, 6.1661, 8.8398], [-6.1661, 6.1661, 6.3088], [-15.3985, 9.2492, 6.3281], [-3.0824, 9.2479, 3.7887], [-9.2485, 3.0984, 1.2492], [-15.4144, 9.2492, 8.8399], [-12.3322, 12.3319, 8.8397], [-12.3324, 12.3322, 6.3089], [-3.0666, 3.0827, 1.2489], [-9.2484, 9.2487, 8.8397], [-6.1659, 12.3318, 8.8474], [-6.1654, 12.3321, 6.3496], [-9.2648, 9.2494, 1.249], [-15.4156, 15.4158, 8.8399], [-3.0832, 9.2322, 1.2487], [-9.2495, 15.4141, 8.8396], [-4.0755, 0.9987, -0.0312], [-4.0429, 11.3127, 2.4718], [-5.1481, 2.1231, 2.4718], [-5.1542, 4.096, -0.0008], [-10.2625, 1.0112, -0.0009], [-10.2578, 11.3151, 2.5283], [-11.3328, 2.0864, 2.5202], [-11.3306, 4.089, 0.0021], [-7.1832, 4.0917, 2.5286], [-7.1848, 14.4533, 5.1035], [-8.2526, 5.1665, 5.0567], [-8.2525, 7.1654, 2.5201], [-4.0943, 7.164, -0.0037], [-4.0795, 5.1668, 2.5203], [-5.1493, 8.2408, 2.5282], [-5.1674, 10.2416, -0.0312], [-13.3351, 4.0902, 2.5268], [-13.3315, 14.4188, 5.0566], [-14.4075, 5.1633, 5.05], [-2.0756, 7.1688, 2.5269], [-10.2552, 7.1675, 0.0021], [-10.256, 5.1628, 2.5266], [-11.3291, 8.2417, 2.5265], [-11.3338, 10.2598, -0.0035], [-10.256, 7.1691, 5.0503], [-10.2552, 5.1645, 7.5749], [-11.3306, 8.2427, 7.5748], [-11.333, 10.2458, 5.0568], [-7.185, 10.2105, 2.4735], [-7.1834, 8.2405, 5.0483], [-8.2877, 11.3144, 5.1034], [-8.2877, 13.3495, 2.4735], [-4.0795, 7.1651, 5.0565], [-16.4262, 5.1678, 7.5806], [-5.1541, 8.236, 7.5777], [-5.1481, 10.2086, 5.1052], [-13.3315, 10.2453, 2.5205], [-13.335, 8.2416, 5.05], [-14.4069, 11.315, 5.0484], [-2.0749, 13.349, 2.5287], [-13.3303, 10.26, 7.5805], [-7.1646, 2.09, -0.0308], [-8.2384, 5.1674, -0.0035], [-14.4021, 13.344, 7.5779], [-10.2578, 13.3489, 5.0486], [-10.2623, 11.3207, 7.5779], [-11.3337, 14.4042, 7.5805], [-11.329, 4.0901, 5.0503], [-7.1647, 10.2418, 7.6077], [-0.9983, 2.072, -0.0035], [-2.0768, 5.1648, 0.0021], [-8.256, 13.3304, 7.6077], [-4.043, 13.3512, 5.1052], [-16.4076, 11.3332, 7.6081], [-5.1675, 14.4222, 7.6081], [-5.1495, 4.0914, 5.0485], [-13.3334, 16.4212, 7.5749], [-7.1775, 8.2357, -0.0012], [-8.2559, 11.3336, -0.0308], [-14.4088, 7.1672, 7.5748], [-7.1774, 16.4283, 7.578], [-1.0012, 8.2426, 0.002], [-2.0701, 11.3199, -0.001], [-8.2383, 7.1644, 7.5803], [-6.1632, 12.3319, 3.7884]]}}, {"defect": "Si interstitial", "stoichiometric": {"effective formation energy, eV": {"r²SCAN": 5.33, "PBEsol": 5.15, "RPBE": 4.97}, "log10 of its share of the sites at 400 °C": {"r²SCAN": -38.4, "PBEsol": -37.0, "RPBE": -35.7}}, "0.2 at.% more Si": {"effective formation energy, eV": {"r²SCAN": 3.52, "PBEsol": 3.48, "RPBE": 3.36}, "log10 of its share of the sites at 400 °C": {"r²SCAN": -27.5, "PBEsol": -27.2, "RPBE": -26.4}}, "0.2 at.% more Ta": {"effective formation energy, eV": {"r²SCAN": 7.76, "PBEsol": 7.35, "RPBE": 7.2}, "log10 of its share of the sites at 400 °C": {"r²SCAN": -53.2, "PBEsol": -50.2, "RPBE": -49.0}}, "r²SCAN relaxation volume": 17.3, "in r²SCAN": {"parts": [{"part": "Si interstitial", "neighbours": {"Ta": "1 at 2.24, 2 at 2.31, 2 at 2.53", "Si": "4 at 2.61"}, "Bader charge": -0.47, "Bader volume": 12.7}], "other atoms far off any site, with that distance": [["Ta", 0.73]]}, "structure": {"elements, in order": "Si33Ta64", "positions": [[-6.1651, 12.3227, 3.7829], [-6.1307, 12.3362, 1.2488], [-12.3193, 12.3133, 3.8028], [-12.2901, 12.3248, 1.2919], [-9.2304, 15.4023, 6.2999], [-9.2537, 3.0862, 3.7877], [-6.1692, 6.1706, 3.7877], [-6.2137, 6.2484, 1.3053], [-15.4121, 15.4205, 6.3024], [-3.0736, 3.0821, 3.7829], [-12.3375, 6.1632, 3.8002], [-12.3399, 6.1627, 1.2659], [-12.2967, 6.1701, 8.8537], [-12.3311, 6.1567, 6.3197], [-9.2397, 9.2481, 6.3197], [-9.2461, 9.2545, 3.8002], [-6.1241, 6.1588, 8.8108], [-6.1533, 6.1474, 6.2999], [-15.4198, 9.2522, 6.3149], [-3.0644, 9.2362, 3.8028], [-9.3315, 3.1306, 1.3053], [-15.4974, 9.2966, 8.7973], [-12.3797, 12.4143, 8.7973], [-12.3352, 12.3366, 6.3149], [-3.0871, 3.0477, 1.2488], [-9.2531, 9.2137, 8.8538], [-6.1739, 12.3287, 8.8367], [-6.1715, 12.3292, 6.3024], [-9.2457, 9.2568, 1.266], [-15.4116, 15.4229, 8.8366], [-3.0759, 9.207, 1.2918], [-9.2419, 15.3731, 8.8108], [-5.1589, 2.0759, 0.0001], [-4.0777, 11.3032, 2.5484], [-5.1478, 2.0648, 2.5329], [-5.167, 4.386, 0.0001], [-10.2588, 1.028, 0.0], [-10.2386, 11.3238, 2.5378], [-11.3474, 2.0731, 2.5588], [-11.365, 4.0914, -0.0001], [-7.1914, 4.1082, 2.5243], [-7.1702, 14.4019, 5.0313], [-8.2397, 5.1566, 5.0394], [-8.2627, 7.1893, 2.5419], [-4.1111, 7.1758, -0.0001], [-4.0836, 5.1695, 2.5329], [-5.1562, 8.2643, 2.5588], [-5.1601, 10.2446, 0.0], [-13.3463, 4.0893, 2.5226], [-13.3352, 14.4029, 5.0466], [-14.4079, 5.1588, 5.0513], [-2.0748, 7.1555, 2.5378], [-10.2606, 7.1776, -0.0001], [-10.2723, 5.1796, 2.5419], [-11.3102, 8.2272, 2.53], [-11.3012, 10.2473, 0.0], [-10.2557, 7.1726, 5.0574], [-10.2437, 5.1372, 7.5543], [-11.3136, 8.2306, 7.5699], [-11.3189, 10.2531, 5.0714], [-7.1722, 10.2633, 2.5226], [-7.1692, 8.2369, 5.0561], [-8.2418, 11.3249, 5.0513], [-8.2525, 13.3326, 2.5327], [-4.087, 7.1699, 5.0513], [-16.4045, 5.1578, 7.5648], [-5.1813, 8.2391, 7.5438], [-5.1541, 10.2522, 5.0465], [-13.2944, 10.2112, 2.5738], [-13.3362, 8.2359, 5.0714], [-14.4057, 11.3226, 5.0631], [-2.0542, 13.3267, 2.5484], [-13.3572, 10.2741, 7.5781], [-7.469, 2.084, 0.0], [-8.2673, 5.1843, 0.0], [-14.4287, 13.3553, 7.5607], [-10.253, 13.3359, 5.0513], [-10.2497, 11.3355, 7.5699], [-11.3222, 14.4301, 7.5438], [-11.32, 4.0862, 5.056], [-7.1802, 10.2553, 7.5799], [-0.9956, 2.077, 0.0001], [-2.1029, 5.1479, 0.0], [-8.2408, 13.3215, 7.5647], [-4.0897, 13.3387, 5.0451], [-16.4383, 11.3457, 7.5607], [-5.1442, 14.3933, 7.5726], [-5.1528, 4.0871, 5.0313], [-13.3382, 16.4293, 7.5799], [-7.1743, 8.282, -0.0001], [-8.231, 11.3519, 0.0], [-14.4184, 7.1667, 7.5698], [-7.1283, 16.3773, 7.5288], [-0.9984, 8.2183, 0.0], [-1.8366, 11.0856, 0.0], [-8.2203, 7.1606, 7.5544], [-3.5752, 0.492, 0.0002]]}}, {"defect": "Ta on Si's site and Si interstitial, which the Ta interstitial can turn into", "stoichiometric": {"effective formation energy, eV": {"r²SCAN": 7.52, "PBEsol": 7.12, "RPBE": 6.94}, "log10 of its share of the sites at 400 °C": {"r²SCAN": -52.4, "PBEsol": -49.4, "RPBE": -48.1}}, "0.2 at.% more Si": {"effective formation energy, eV": {"r²SCAN": 8.43, "PBEsol": 7.96, "RPBE": 7.75}, "log10 of its share of the sites at 400 °C": {"r²SCAN": -57.8, "PBEsol": -54.3, "RPBE": -52.7}}, "0.2 at.% more Ta": {"effective formation energy, eV": {"r²SCAN": 6.31, "PBEsol": 6.02, "RPBE": 5.83}, "log10 of its share of the sites at 400 °C": {"r²SCAN": -45.0, "PBEsol": -42.8, "RPBE": -41.4}}, "r²SCAN relaxation volume": 27.2, "in r²SCAN": {"parts": [{"part": "Ta on Si's site", "neighbours": {"Si": "1 at 2.49, 2 at 2.55", "Ta": "2 at 2.69, 1 at 2.72, 3 at 2.75, 1 at 2.81, 1 at 2.90"}, "Bader charge": -0.19, "Bader volume": 16.1}, {"part": "Si interstitial", "neighbours": {"Ta": "1 at 2.25, 2 at 2.32, 1 at 2.49, 1 at 2.58, 1 at 2.59", "Si": "1 at 2.60, 1 at 2.63, 1 at 2.66"}, "Bader charge": -0.63, "Bader volume": 13.1}], "the parts' distances from each other, from an antisite's lattice site": [2.58], "other atoms far off any site, with that distance": [["Ta", 0.75]]}, "structure": {"elements, in order": "Si32Ta65", "positions": [[-6.1656, 12.3665, 1.2341], [-12.2518, 12.2916, 3.8255], [-12.2541, 12.2895, 1.2248], [-9.2768, 15.4319, 6.3413], [-9.2987, 3.0872, 3.8149], [-6.1772, 6.2047, 3.8175], [-6.1726, 6.2, 1.238], [-15.4139, 15.4551, 6.3272], [-3.1216, 3.07, 3.7779], [-12.3337, 6.1579, 3.7893], [-12.3354, 6.1539, 1.2615], [-12.3361, 6.17, 8.8468], [-12.3299, 6.1609, 6.3242], [-9.2462, 9.2459, 6.3326], [-9.2426, 9.251, 3.7858], [-6.1683, 6.1684, 8.8411], [-6.1915, 6.1797, 6.3253], [-15.4009, 9.2413, 6.3244], [-3.0352, 9.1529, 3.8389], [-9.2984, 3.1065, 1.2166], [-15.4299, 9.2631, 8.8235], [-12.3534, 12.3436, 8.8232], [-12.329, 12.3302, 6.308], [-3.1169, 3.0772, 1.2736], [-9.2513, 9.2586, 8.8448], [-6.166, 12.3239, 8.8317], [-6.1691, 12.338, 6.332], [-9.2517, 9.2528, 1.2457], [-15.4094, 15.4207, 8.8307], [-3.0315, 9.152, 1.202], [-9.249, 15.4069, 8.8395], [-4.1207, 13.3235, 2.5753], [-4.079, 1.0156, -0.0188], [-4.0475, 11.0063, 2.494], [-5.6661, 2.6235, 2.4511], [-5.1608, 4.1203, -0.0297], [-10.2432, 1.0129, -0.0342], [-10.2206, 11.314, 2.5238], [-11.3304, 2.0639, 2.5207], [-11.351, 4.0866, -0.0122], [-7.4373, 4.3305, 2.5331], [-7.216, 14.4747, 5.1151], [-8.2986, 5.2081, 5.1056], [-8.258, 7.1913, 2.5154], [-4.0961, 7.1391, -0.0373], [-4.0643, 5.1843, 2.5283], [-5.1276, 8.235, 2.5251], [-5.1712, 10.2343, -0.0209], [-13.3584, 4.0618, 2.5295], [-13.3178, 14.4344, 5.064], [-14.4035, 5.1572, 5.046], [-2.0718, 7.1286, 2.5235], [-10.27, 7.1812, -0.0046], [-10.2805, 5.171, 2.5247], [-11.3256, 8.2372, 2.5203], [-11.3215, 10.2405, -0.0196], [-10.2691, 7.1858, 5.0516], [-10.2613, 5.1656, 7.5961], [-11.327, 8.2387, 7.5806], [-11.3164, 10.2308, 5.0664], [-7.1566, 10.2405, 2.4823], [-7.189, 8.2546, 5.0583], [-8.2625, 11.3181, 5.0752], [-8.2975, 13.348, 2.4636], [-4.0919, 7.1376, 5.0923], [-16.4347, 5.1742, 7.5799], [-5.1626, 8.2405, 7.5776], [-5.1624, 10.1953, 5.089], [-13.3086, 10.2271, 2.5174], [-13.3104, 8.2233, 5.0671], [-14.376, 11.2802, 5.0405], [-1.7956, 13.3253, 2.5267], [-13.3337, 10.2564, 7.5673], [-7.1938, 2.1028, -0.0527], [-8.2858, 5.2087, -0.0583], [-14.4088, 13.3566, 7.5551], [-10.231, 13.3449, 5.0807], [-10.2707, 11.3276, 7.5826], [-11.3359, 14.4067, 7.5806], [-11.3436, 4.0942, 5.0622], [-7.1691, 10.2455, 7.5945], [-1.0037, 2.0833, -0.004], [-2.0756, 5.1548, 0.0024], [-8.2585, 13.3331, 7.5997], [-3.9967, 13.3414, 5.1525], [-16.4118, 11.3297, 7.5841], [-5.1647, 14.4251, 7.6031], [-5.1674, 4.1199, 5.0728], [-13.3321, 16.4247, 7.5792], [-7.174, 8.2502, -0.014], [-8.2534, 11.3339, -0.0268], [-14.4085, 7.1712, 7.5766], [-7.1794, 16.4303, 7.5914], [-0.9795, 8.2218, -0.0185], [-2.0531, 11.3022, -0.0058], [-8.2486, 7.1777, 7.5987], [-6.1096, 12.4201, 3.7797]]}}, {"defect": "Ta interstitial", "stoichiometric": {"effective formation energy, eV": {"r²SCAN": 8.18, "PBEsol": 7.77, "RPBE": 7.75}, "log10 of its share of the sites at 400 °C": {"r²SCAN": -58.3, "PBEsol": -55.2, "RPBE": -55.1}}, "0.2 at.% more Si": {"effective formation energy, eV": {"r²SCAN": 9.09, "PBEsol": 8.6, "RPBE": 8.56}, "log10 of its share of the sites at 400 °C": {"r²SCAN": -63.8, "PBEsol": -60.1, "RPBE": -59.8}}, "0.2 at.% more Ta": {"effective formation energy, eV": {"r²SCAN": 6.97, "PBEsol": 6.67, "RPBE": 6.64}, "log10 of its share of the sites at 400 °C": {"r²SCAN": -50.9, "PBEsol": -48.6, "RPBE": -48.5}}, "r²SCAN relaxation volume": 26.3, "in r²SCAN": {"parts": [{"part": "Ta interstitial", "neighbours": {"Ta": "4 at 2.41", "Si": "4 at 2.95"}, "Bader charge": 0.12, "Bader volume": 15.5}]}}], "run_times": ["r²SCAN relaxation of the crystal, and its stresses in each functional, in our DFT code (6 atoms): 77 s on 16 vCPUs (AMD EPYC).", "r²SCAN relaxation in our DFT code, 6 runs (96 to 97 atoms): 20 to 172 s each on 16 vCPUs (AMD EPYC).", "r²SCAN single point, with a search for lower electronic states, in our DFT code (96 atoms): 628 s on 16 vCPUs (AMD EPYC).", "PBEsol single point, with a search for lower electronic states, in our DFT code (96 atoms): 270 s on 16 vCPUs (AMD EPYC).", "RPBE single point, with a search for lower electronic states, in our DFT code (96 atoms): 248 s on 16 vCPUs (AMD EPYC).", "r²SCAN vibrations in our DFT code, 8 runs (95 to 97 atoms): 15 to 914 s each on one H200.", "search for forms on a learned potential, 6 runs (95 to 97 atoms): 32 to 106 s each on 16 vCPUs (AMD EPYC, Intel Xeon).", "r²SCAN single points on proposed structures in our DFT code, 6 runs (95 to 97 atoms): 49 to 262 s each on 16 vCPUs (AMD EPYC).", "r²SCAN relaxation in our DFT code, 6 runs (95 to 97 atoms): 12 to 15 s each on one H200.", "r²SCAN single point, with a search for lower electronic states, in our DFT code, 6 runs (95 to 97 atoms): 22 to 27 s each on one H200.", "PBEsol single point, with a search for lower electronic states, in our DFT code, 7 runs (95 to 97 atoms): 15 to 24 s each on one H200.", "RPBE single point, with a search for lower electronic states, in our DFT code, 7 runs (95 to 97 atoms): 17 to 27 s each on one H200.", "r²SCAN single point, with a search for lower electronic states, in our DFT code (95 atoms): 28 s on one H100."]}